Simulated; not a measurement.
{"property": "how strain changes a point defect's energies", "host": "zinc-blende BN", "formula": "BN", "defect": "Si on a site of B", "symbol": "Si_B", "method": "Plane-wave PAW DFT, in a supercell of 256 sites with one k-point away from Γ, Gaussian smearing of 0.01 eV and no symmetry, at 0 K and without vibrations, dispersion or spin–orbit coupling. Each charge starts from its own lowest site, structure and spin, which a search of many sites, rebonded shapes and random moves had found in r²SCAN and HSE06, without strain and with an older build. HSE06 relaxed the atoms to 0.005 eV/Å without strain, and to 0.01 at each strain of the series. DD-r²SCAN and r²SCAN each moved the atoms again, without strain. Each method has its own lattice and elastic constants, and its cutoff's middle is 510 eV in HSE06, 570 eV in DD-r²SCAN and 570 eV in r²SCAN. DD-r²SCAN is a dielectric-dependent global hybrid on r²SCAN, whose 22.4% of exact exchange is the inverse of r²SCAN's optical permittivity. G₀W₀ gives only the slope of the host's gap, on r²SCAN's orbitals and lattice and among 6×6×6 k-points. Each relaxed cell was searched for lower electronic states. A strained one starts from the unstrained structure and magnetic order, so another form may come lower under strain. Dipoles come from the stress less the perfect supercell's, averaged over the defect's own symmetry. Charged formation energies have Kumagai and Oba's correction, with r²SCAN's static permittivity and its slope in the strain. Their dipoles take the band edge's own slope, in place of the program's estimated offset.", "known_error": "Against measurements, and as a share of their mean size, HSE06 missed the volumes of 12 dopants in Si, Ge, GaAs and diamond by 20% on average, the pressure shifts of 16 levels in Si, Ge, GaAs and InP by 19%, and the traceless dipoles of 6 defects in Si and diamond by 26%, with every clear sign right. Most of those levels' shifts are largely the band's own. No other host was checked, and so no oxide or nitride.", "definitions": "Strain and stress are positive in tension. The conventional cell's a lies along x and its b in the plane of x and y, and tensors are listed as xx, yy, zz, yz, xz and xy. The elastic dipole is minus the formation energy's slope in the strain, with the atoms' chemical potentials fixed. The relaxation volume is that energy's slope in the pressure, where 1 Å³ is 6.24 meV/GPa. It's the crystal's change of volume at a fixed number of sites. An atom's listed neighbours are only its nearest, and may leave out bonds that are over about a tenth longer. A charged defect's values depend on where its electrons go, and have the Fermi level tied to the valence band's top unless they name the conduction band. Where a strain splits either edge, dipoles and slopes take its mean, while the series takes the highest valence state and the lowest conduction one. Under biaxial strain the crystal is a film on the named plane with a free face, and under uniaxial stress a bar along the named direction with free sides, both by linear elasticity. Slopes are for the printed orientation under each equivalent plane or direction. The series takes at each sign the one that lowers the energy most, as if the defect could turn. Each charge is oriented and turned by itself, so the difference of two charges' printed slopes needn't be a level's.", "notes": [], "host_crystal": {"space_group": "F-43m", "a_b_c_Å": {"HSE06": [3.596, 3.596, 3.596], "DD-r²SCAN": [3.592, 3.592, 3.592], "r²SCAN": [3.61, 3.61, 3.61]}, "volume_per_atom_Å3": {"HSE06": 5.81, "DD-r²SCAN": 5.79, "r²SCAN": 5.88}, "bulk_modulus_GPa": {"HSE06": 404, "DD-r²SCAN": 411, "r²SCAN": 390}, "elastic_constants_in_HSE06_GPa": {"C11": 841, "C12": 186, "C44": 482}, "band_gap_eV": {"HSE06": 5.8, "DD-r²SCAN": 6.7, "r²SCAN": 5.0}, "gap_under_pressure_meV_per_GPa": {"HSE06": 3.3, "DD-r²SCAN": 3.8, "r²SCAN": 3.3, "G₀W₀": 5.0}, "dipole_to_add_per_unit_charge_for_the_conduction_band_in_HSE06_eV": [1.3, 1.3, 1.3, 0.0, 0.0, 0.0]}, "states": [{"charge": 1, "net_spin_μB": 0, "structure_in_HSE06": {"point_group_within_0.04_Å": "-43m", "in_words": "One Si has 4 N at 1.68 Å, and lies on a site of B, which in the perfect crystal has 4 neighbours at a mean 1.56 Å.", "nearest_atoms_Å": ["Si 0.00 0.00 0.00", "N -0.97 -0.97 -0.97", "N 0.97 0.97 -0.97", "N 0.97 -0.97 0.97", "N -0.97 0.97 0.97"]}, "Bader_charges_and_volumes_in_HSE06": "Si +3.20 e and 2.7 Å³; the perfect host's B +2.24 e and 1.5 Å³; the perfect host's N -2.24 e and 10.1 Å³", "elastic_dipole_eV": {"HSE06": [17.1, 17.1, 17.1, 0.0, 0.0, 0.0], "DD-r²SCAN": [17.2, 17.2, 17.2, 0.0, 0.0, 0.0], "r²SCAN": [16.8, 16.8, 16.8, 0.0, 0.0, 0.0]}, "relaxation_volume_Å3": {"HSE06": 6.8, "DD-r²SCAN": 6.7, "r²SCAN": 6.9}, "relaxation_volume_with_the_Fermi_level_at_the_conduction_band_Å3": {"HSE06": 7.3, "DD-r²SCAN": 7.3, "r²SCAN": 7.4}, "slopes_of_the_formation_energy": {"meV_per_%_of_biaxial_strain": {"(0 0 1), (0 1 0), (1 0 0)": {"HSE06": -266, "DD-r²SCAN": -270, "r²SCAN": -265}}, "meV_per_%_of_strain_under_uniaxial_stress": {"[1 1 0], [1 -1 0], [1 0 -1], [0 1 1], [0 1 -1], [1 0 1]": {"HSE06": -134, "DD-r²SCAN": -136, "r²SCAN": -133}}}}, {"charge": -1, "net_spin_μB": 0, "structure_in_HSE06": {"point_group_within_0.04_Å": "m", "in_words": "One Si has 4 N at 1.68 to 1.77 Å and 2 B at 2.06 Å, and lies on a site of B, which in the perfect crystal has 4 neighbours at a mean 1.56 Å. The host's other largest moves are B by 0.45 Å and B by 0.45 Å.", "nearest_atoms_Å": ["Si 0.00 0.00 0.00", "N 0.88 -1.15 0.86", "N -1.15 0.88 0.86", "N 0.91 0.91 -1.12", "N -1.02 -1.02 -1.03", "B 1.44 0.18 1.46", "B 0.18 1.44 1.47"]}, "Bader_charges_and_volumes_in_HSE06": "Si +3.17 e and 2.7 Å³", "elastic_dipole_eV": {"HSE06": [25.9, 25.9, 26.3, -3.9, -3.9, -7.3], "DD-r²SCAN": [26.3, 26.3, 26.8, -4.0, -4.0, -7.6], "r²SCAN": [25.3, 25.3, 25.7, -3.9, -3.9, -7.3]}, "relaxation_volume_Å3": {"HSE06": 10.3, "DD-r²SCAN": 10.3, "r²SCAN": 10.5}, "relaxation_volume_with_the_Fermi_level_at_the_conduction_band_Å3": {"HSE06": 9.8, "DD-r²SCAN": 9.7, "r²SCAN": 9.9}, "slopes_of_the_formation_energy": {"meV_per_%_of_biaxial_strain": {"(0 0 1)": {"HSE06": -401, "DD-r²SCAN": -411, "r²SCAN": -398}, "(0 1 0), (1 0 0)": {"HSE06": -407, "DD-r²SCAN": -418, "r²SCAN": -404}}, "meV_per_%_of_strain_under_uniaxial_stress": {"[1 1 0]": {"HSE06": -130, "DD-r²SCAN": -132, "r²SCAN": -128}, "[1 -1 0]": {"HSE06": -275, "DD-r²SCAN": -283, "r²SCAN": -273}, "[1 0 -1], [0 1 -1]": {"HSE06": -245, "DD-r²SCAN": -251, "r²SCAN": -242}, "[0 1 1], [1 0 1]": {"HSE06": -166, "DD-r²SCAN": -171, "r²SCAN": -164}}}}], "levels": [{"transition": "(+1/-1)", "notes": ["In r²SCAN it lies outside the gap."], "above_the_valence_band_eV": {"HSE06": 5.77, "DD-r²SCAN": 6.23, "r²SCAN": 5.09}, "growth_of_its_distance_from_the_valence_band_meV_per_GPa": {"HSE06": 11, "DD-r²SCAN": 11, "r²SCAN": 11}, "growth_of_its_distance_from_the_conduction_band_meV_per_GPa": {"HSE06": -8, "DD-r²SCAN": -8, "r²SCAN": -8}}], "agreement_of_the_methods": "Each of the defect's volumes and slopes has 3 methods. Of the 14 that aren't close to zero, they agree on every sign, and their range is a median 3% of the largest size. They agree on the order of the charges' volumes.", "series_in_HSE06": {"hydrostatic_pressure": {"volume_change_%": [-1.5, 0.0, 1.5], "pressure_GPa": [6.24, 0.0, -5.89], "band_gap_eV": [5.824, 5.805, 5.784], "charge_+1": {"change_in_formation_energy_meV": [260, 0, -252], "the_same_at_the_conduction_band_meV": [280, 0, -273], "mean_distance_from_Si_to_its_4_nearest_N_Å": [1.672, 1.679, 1.685]}, "charge_-1": {"change_in_formation_energy_meV": [394, 0, -389], "mean_distance_from_Si_to_its_4_nearest_N_Å": [1.703, 1.709, 1.715]}, "(+1/-1)_above_the_valence_band_eV": [5.84, 5.773, 5.704], "notes": ["At -1.5%, (+1/-1) lies in the conduction band, so the charge -1 isn't stable in the gap there, though the supercell holds it."]}, "biaxial_strain_on_(0 0 1)_unless_another_is_named": {"strain_%": [-2.0, -1.0, 0.0, 1.0, 2.0], "stress_GPa": [-20.32, -9.8, 0.0, 9.12, 17.6], "volume_change_per_unit_strain": 1.56, "band_gap_eV": [5.566, 5.687, 5.805, 5.522, 5.257], "rise_of_the_valence_top_beyond_its_mean_slope_meV": [110, 52, 0, 95, 186], "what_spin–orbit_coupling_would_add_to_that_rise_meV": [-1, -1, 0, -8, -7], "charge_+1": {"change_in_formation_energy_meV": [648, 319, 0, -169, -340], "the_same_at_the_conduction_band_meV": [409, 202, 0, -452, -888], "mean_distance_from_Si_to_its_4_nearest_N_Å": [1.665, 1.672, 1.679, 1.686, 1.693]}, "charge_-1": {"plane": ["(0 0 1)", "(0 0 1)", null, "(0 1 0)", "(0 1 0)"], "change_in_formation_energy_meV": [703, 353, 0, -504, -1002], "mean_distance_from_Si_to_its_4_nearest_N_Å": [1.694, 1.702, 1.709, 1.715, 1.722]}, "(+1/-1)_above_the_valence_band_eV": [5.8, 5.789, 5.773, 5.605, 5.442], "notes": ["At -2%, -1%, +1% and +2%, (+1/-1) lies in the conduction band, so the charge -1 isn't stable in the gap there, though the supercell holds it."]}, "uniaxial_stress_along_[1 1 0]_unless_another_is_named": {"strain_%": [-1.0, 0.0, 1.0], "stress_GPa": [-9.84, 0.0, 9.25], "volume_change_per_unit_strain": 0.79, "band_gap_eV": [5.718, 5.805, 5.655], "rise_of_the_valence_top_beyond_its_mean_slope_meV": [53, 0, 47], "what_spin–orbit_coupling_would_add_to_that_rise_meV": [-7, 0, -7], "charge_+1": {"change_in_formation_energy_meV": [189, 0, -86], "the_same_at_the_conduction_band_meV": [102, 0, -236], "mean_distance_from_Si_to_its_4_nearest_N_Å": [1.675, 1.679, 1.682]}, "charge_-1": {"direction": ["[1 1 0]", null, "[1 -1 0]"], "change_in_formation_energy_meV": [78, 0, -327], "mean_distance_from_Si_to_its_4_nearest_N_Å": [1.705, 1.709, 1.712]}, "(+1/-1)_above_the_valence_band_eV": [5.717, 5.773, 5.652]}}, "run_times": ["HSE06 relaxation and search for lower states of the perfect supercell, in the DFT code (256 atoms): 29 s on one H200.", "HSE06 relaxation and search for lower states, in the DFT code, 2 runs (256 atoms): 27 to 28 s each on one H200.", "HSE06 relaxations and searches for lower states under strain of the perfect supercell, in the DFT code (256 atoms): 44 s on one H100.", "HSE06 relaxations and searches for lower states under strain of the perfect supercell, in the DFT code, 4 runs (256 atoms): 42 to 103 s each on one H200.", "HSE06 relaxations and searches for lower states under strain, in the DFT code, 2 runs (256 atoms): 145 to 161 s each on one H200.", "DD-r²SCAN relaxation and search for lower states of the perfect supercell, in the DFT code (256 atoms): 29 s on one H200.", "DD-r²SCAN relaxation and search for lower states, in the DFT code, 2 runs (256 atoms): 30 to 32 s each on one H200.", "r²SCAN relaxation and search for lower states of the perfect supercell, in the DFT code (256 atoms): 100 s on 8 vCPUs (AMD EPYC).", "r²SCAN relaxation and search for lower states, in the DFT code, 2 runs (256 atoms): 96 to 158 s each on 8 vCPUs (AMD EPYC, Intel Xeon)."]}